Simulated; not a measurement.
{"series": "Ordered monolayers: R–SO₃H → RSO₃* + H*; bare rutile SnO₂(110); 4.66 molecules per nm²", "what_changes": "the tail", "about": "These values are gathered from the members' own records, and the series may have further members that aren't given here. A pair of members is compared in the methods that have both. The methods disagree on it if two put it in opposite orders, each by more than any stated margin, and it's otherwise too close to tell if one is within that margin. Signs are counted likewise. A percentage is null where the mean size is within the margin. Agreement between methods doesn't show that they're right.", "quantities": [{"quantity": "the energy of the equation, per molecule, in eV", "methods_and_checks": ["Plane-wave PAW DFT in VASP 6.6.1, at 0 K with no vibrations. rev-vdW-DF2 relaxed the structures, and r²SCAN+rVV10, optB88-vdW and BEEF-vdW are single points on those. These calculations missed our marks against measured monolayers, as their changes of work function are off by 69 to 87%, mostly too negative, and their energies are unchecked. A second, harder search of 55 random layers found a packing over 0.1 eV lower for 3 of them, by up to 0.3 eV (16%). It moved their changes of work function, which depend strongly on the packing, by about 0.14 eV (12%) on average, and by up to 1.6 eV."], "members": [{"member": "R = butyl", "note": "Not every molecule has a bond to the face, going by distances.", "rev-vdW-DF2": -2.33, "r²SCAN+rVV10": -2.64, "optB88-vdW": -2.59, "BEEF-vdW": -1.88}, {"member": "R = phenyl", "note": "Not every molecule has a bond to the face, going by distances.", "rev-vdW-DF2": -2.2, "r²SCAN+rVV10": -2.55, "optB88-vdW": -2.48, "BEEF-vdW": -1.72}, {"member": "R = octyl", "note": "Not every molecule has a bond to the face, going by distances.", "rev-vdW-DF2": -2.65, "r²SCAN+rVV10": -2.97, "optB88-vdW": -3.05, "BEEF-vdW": -2.12}, {"member": "R = dodecyl", "note": "Not every molecule has a bond to the face, going by distances.", "rev-vdW-DF2": -3.0, "r²SCAN+rVV10": -3.32, "optB88-vdW": -3.54, "BEEF-vdW": -2.4}, {"member": "R = octadecyl", "note": "Not every molecule has a bond to the face, going by distances.", "rev-vdW-DF2": -3.54, "r²SCAN+rVV10": -3.87, "optB88-vdW": -4.3, "BEEF-vdW": -2.78}], "agreement": {"margin": 0.1, "all methods": {"on_each_member's_sign": {"agree": 5, "disagree": 0}, "on_each_pair's_order": {"agree": 9, "disagree": 0, "too_close_to_tell": 1}}, "r²SCAN+rVV10 against rev-vdW-DF2": {"on_each_member's_sign": {"agree": 5, "disagree": 0}, "on_each_pair's_order": {"agree": 9, "disagree": 0, "too_close_to_tell": 1}, "mean_difference": -0.326, "mean_absolute_difference_as_percent_of_the_mean_size": 11.9, "mean_absolute_difference_in_changes_between_members_as_percent_of_their_mean_size": 2.7}, "optB88-vdW against rev-vdW-DF2": {"on_each_member's_sign": {"agree": 5, "disagree": 0}, "on_each_pair's_order": {"agree": 10, "disagree": 0}, "mean_difference": -0.448, "mean_absolute_difference_as_percent_of_the_mean_size": 16.3, "mean_absolute_difference_in_changes_between_members_as_percent_of_their_mean_size": 37.6}, "BEEF-vdW against rev-vdW-DF2": {"on_each_member's_sign": {"agree": 5, "disagree": 0}, "on_each_pair's_order": {"agree": 10, "disagree": 0}, "mean_difference": 0.564, "mean_absolute_difference_as_percent_of_the_mean_size": 20.6, "mean_absolute_difference_in_changes_between_members_as_percent_of_their_mean_size": 22.1}}}, {"quantity": "the change of work function, in eV", "methods_and_checks": ["Plane-wave PAW DFT in VASP 6.6.1, at 0 K with no vibrations. rev-vdW-DF2 relaxed the structures, and r²SCAN+rVV10, optB88-vdW and BEEF-vdW are single points on those. These calculations missed our marks against measured monolayers, as their changes of work function are off by 69 to 87%, mostly too negative, and their energies are unchecked. A second, harder search of 55 random layers found a packing over 0.1 eV lower for 3 of them, by up to 0.3 eV (16%). It moved their changes of work function, which depend strongly on the packing, by about 0.14 eV (12%) on average, and by up to 1.6 eV."], "members": [{"member": "R = butyl", "note": "Not every molecule has a bond to the face, going by distances.", "rev-vdW-DF2": -0.65, "r²SCAN+rVV10": -0.64, "optB88-vdW": -0.64, "BEEF-vdW": -0.54}, {"member": "R = phenyl", "note": "Not every molecule has a bond to the face, going by distances.", "rev-vdW-DF2": -2.01, "r²SCAN+rVV10": -2.05, "optB88-vdW": -2.01, "BEEF-vdW": -1.91}, {"member": "R = octyl", "note": "Not every molecule has a bond to the face, going by distances.", "rev-vdW-DF2": -0.77, "r²SCAN+rVV10": -0.77, "optB88-vdW": -0.77, "BEEF-vdW": -0.66}, {"member": "R = dodecyl", "note": "Not every molecule has a bond to the face, going by distances.", "rev-vdW-DF2": -1.26, "r²SCAN+rVV10": -1.26, "optB88-vdW": -1.25, "BEEF-vdW": -1.14}, {"member": "R = octadecyl", "note": "Not every molecule has a bond to the face, going by distances.", "rev-vdW-DF2": -1.26, "r²SCAN+rVV10": -1.25, "optB88-vdW": -1.25, "BEEF-vdW": -1.14}], "agreement": {"margin": 0.3, "all methods": {"on_each_member's_sign": {"agree": 5, "disagree": 0}, "on_each_pair's_order": {"agree": 8, "disagree": 0, "too_close_to_tell": 2}}, "r²SCAN+rVV10 against rev-vdW-DF2": {"on_each_member's_sign": {"agree": 5, "disagree": 0}, "on_each_pair's_order": {"agree": 8, "disagree": 0, "too_close_to_tell": 2}, "mean_difference": -0.004, "mean_absolute_difference_as_percent_of_the_mean_size": 1.0, "mean_absolute_difference_in_changes_between_members_as_percent_of_their_mean_size": 3.4}, "optB88-vdW against rev-vdW-DF2": {"on_each_member's_sign": {"agree": 5, "disagree": 0}, "on_each_pair's_order": {"agree": 8, "disagree": 0, "too_close_to_tell": 2}, "mean_difference": 0.006, "mean_absolute_difference_as_percent_of_the_mean_size": 0.5, "mean_absolute_difference_in_changes_between_members_as_percent_of_their_mean_size": 0.9}, "BEEF-vdW against rev-vdW-DF2": {"on_each_member's_sign": {"agree": 5, "disagree": 0}, "on_each_pair's_order": {"agree": 8, "disagree": 0, "too_close_to_tell": 2}, "mean_difference": 0.112, "mean_absolute_difference_as_percent_of_the_mean_size": 9.4, "mean_absolute_difference_in_changes_between_members_as_percent_of_their_mean_size": 1.6}}}]}